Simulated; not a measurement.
{"property": "ideal tensile strength", "host": "ScN", "host_structure": "rock-salt", "load": "tension along [1 1 0]", "series": ["Ideal strengths of rock-salt ScN", "The ideal strength of rock-salt crystals in tension along [1 1 0]"], "definition": "The crystal is stretched along [1 1 0], which is z, with its atoms and the other five stresses relaxed. The x axis is along [0 0 1]. The ideal strength is the first peak of the true stress against the engineering strain, along a path that keeps the cell's periodicity and the symmetry that the load leaves. It is an upper bound for a crystal with no defects, and real ones usually fail far below it.", "method": "r²SCAN, PBEsol and RPBE each relaxed the crystal and followed its own path, in VASP 6.6.1 (a patched build), in a cell of 2 atoms with 864 k-points and Gaussian smearing of 0.07 eV. All values are from plane waves to 600 eV and the PAW datasets Sc_sv_GW and N_GW_new. Stresses were corrected for the basis's Pulay stress. An optimiser of ours relaxed whatever the load's symmetry leaves free, until what was left should change the stress by about 1% or 0.02 GPa, though a point, even the peak, can be some 6% high where the crystal is about to give way. The highest point was then nudged, within that symmetry, and relaxed again more tightly. A fall of under 2% or 0.03 GPa isn't counted as a peak. The peak is the highest calculated point, so its strain can be off by half a step, and its stress can be about 2% low. HSE06 is a single point at r²SCAN's peak, on 216 k-points. Its stress is the slope of its energy along that path, with r²SCAN's change to the finer mesh added, so it only estimates its own peak. The runs had no spin, and at the highest stress a start from parallel moments found no lower state. r²SCAN's path was tested near its highest stress, and further back if it was unstable there. The test took the phonons by finite displacements (Phonopy), at the 16 wavevectors of a supercell of 32 atoms with 27 k-points, and long waves in every direction from the elastic constants under that stress. It misses instabilities at other wavevectors, and any that has healed by that strain. Wavevectors are in the conventional cell's reciprocal vectors. A long wave's stiffness isn't given where a phonon at Γ is imaginary. Gaps are those on the k-mesh. There is no spin–orbit coupling, zero-point motion or temperature.", "known_errors": "On the cases calculated so far, the main method missed its check against published measurements, most of them taken from abstracts or at second hand: the limit in tension should be at least the strength of the best whiskers, nanowires and sheets, and was 2.4 times that at the median of 31 axes. But it was over 10% below in 5, mostly fcc metals along [1 1 0], whose measurements are themselves doubtful. Over all, the order was right in 84% of the pairs whose measurements differ by over 30%. In a sample of cases, a finer k-mesh with less smearing moved most peaks by under 1%, but several metals' by up to 7%. Where a curve pauses, the mesh can also decide whether that pause counts as the first peak, and so change the value severalfold. Single points in a second code, our DFT code, on the same structures gave most peak stresses within 2%, and all over 1 GPa within 6%. Where PBEsol's peak was estimated in the same way as HSE06's, as a test, it missed that functional's own by 1% at the median, but by over 10% in a few cases.", "peak_stress_GPa": {"r2SCAN": 47.5, "PBEsol": 47.9, "RPBE": 39.7, "HSE06": 47.4}, "agreement": "The methods span 8.2 GPa, or 18% of their mean size.", "strain_at_the_peak_percent": {"r2SCAN": 30.0, "PBEsol": 30.0, "RPBE": 27.5}, "how_the_path_ends": {"r2SCAN, PBEsol and RPBE": "The stress passes through a smooth peak."}, "earlier_instability": "In r²SCAN the path becomes unstable at about 7.2% strain and 23.8 GPa, which is 50% of its highest stress, by a soft phonon at q = (0, 0, 1). Beyond that the crystal would leave this path. It may fail there, or turn into a less symmetric form that carries more, which wasn't followed.", "peak_stress_over_modulus_under_this_load_r2SCAN": 0.117, "unstrained_crystal": {"space_group": "Fm-3m (225)", "conventional_cell_to_which_the_indices_refer": {"r2SCAN": {"a_ang": 4.497}, "PBEsol": {"a_ang": 4.467}, "RPBE": {"a_ang": 4.544}}, "modulus_under_this_load_from_the_elastic_constants_r2SCAN_GPa": 407, "the_same_from_a_parabola_through_the_path's_first_three_points_r2SCAN_GPa": 407, "structure_r2SCAN": {"cell_ang": [[2.249, -1.59, 1.59], [2.249, 1.59, 1.59], [0.0, 0.0, 3.18]], "atoms_ang": ["Sc 0.000 0.000 0.000", "N 2.249 0.000 3.180"]}}, "path_r2SCAN": {"columns": ["strain_percent", "stress_GPa", "energy_meV_per_atom", "volume_change_percent", "strain_along_x_percent", "strain_along_y_percent", "the_Sc–N_bond_that_stretches_most_ang", "gap_eV"], "rows": ["0.0 | 0.0 | 0.0 | 0.0 | 0.0 | 0.0 | 2.249 | 0.33", "1.0 | 3.97 | 1.4 | 0.6 | -0.2 | -0.1 | 2.259 | 0.3", "2.5 | 9.52 | 8.4 | 1.6 | -0.6 | -0.3 | 2.274 | 0.25", "5.0 | 17.7 | 32.5 | 3.2 | -1.2 | -0.4 | 2.301 | 0.18", "7.5 | 24.7 | 69.5 | 5.0 | -1.9 | -0.5 | 2.329 | 0.1", "10.0 | 30.5 | 117.3 | 6.7 | -2.5 | -0.5 | 2.359 | 0.02", "12.5 | 35.3 | 174.0 | 8.6 | -3.1 | -0.4 | 2.389 | 0.0", "15.0 | 39.1 | 237.7 | 10.5 | -3.7 | -0.2 | 2.421 | 0.0", "17.5 | 42.2 | 306.9 | 12.5 | -4.2 | 0.0 | 2.453 | 0.0", "20.0 | 44.5 | 380.2 | 14.7 | -4.7 | 0.3 | 2.486 | 0.0", "22.5 | 45.9 | 456.6 | 16.7 | -5.3 | 0.6 | 2.521 | 0.0", "25.0 | 46.8 | 535.1 | 19.0 | -5.8 | 1.0 | 2.555 | 0.0", "27.5 | 47.4 | 614.7 | 21.3 | -6.2 | 1.4 | 2.59 | 0.0", "30.0 | 47.5 | 694.9 | 23.7 | -6.6 | 1.8 | 2.626 | 0.0", "32.5 | 47.2 | 774.9 | 26.2 | -6.9 | 2.3 | 2.662 | 0.0", "35.0 | 46.6 | 854.4 | 28.6 | -7.3 | 2.8 | 2.698 | 0.0", "37.5 | 45.9 | 932.7 | 31.3 | -7.6 | 3.3 | 2.735 | 0.0"]}, "tests_of_stability_r2SCAN": {"columns": ["strain_percent", "lowest_phonon", "stiffness_of_the_softest_long_wave_GPa"], "rows": ["5.0 | 4.33 THz at q = (0, 0, 1) | 100.1", "7.5 | 1.69i THz at q = (0, 0, 1) | 76.2", "10.0 | 4.23i THz at q = (0, 0, 1) | –", "15.0 | 6.22i THz at Γ | –", "22.5 | 9.30i THz at Γ | –"]}, "path_PBEsol_strain_percent_and_stress_GPa": "0.0 0.0; 1.0 3.89; 2.5 9.33; 5.0 17.4; 7.5 24.4; 10.0 30.3; 12.5 35.1; 15.0 39.1; 17.5 42.2; 20.0 44.4; 22.5 46.0; 25.0 47.2; 27.5 47.8; 30.0 47.9; 32.5 47.7; 35.0 47.2; 37.5 46.4", "path_RPBE_strain_percent_and_stress_GPa": "0.0 -0.03; 1.0 3.46; 2.5 8.31; 5.0 15.4; 7.5 21.4; 10.0 26.3; 12.5 30.4; 15.0 33.4; 17.5 35.9; 20.0 37.6; 22.5 38.8; 25.0 39.4; 27.5 39.7; 30.0 39.6; 32.5 39.3; 35.0 38.6", "at_the_highest_stress_r2SCAN": {"space_group": "Immm (71)", "stresses_xx_yy_zz_yz_xz_xy_GPa_tension_positive": [0.03, -0.07, 47.5, 0.0, 0.0, 0.0], "bonds_in_the_cell_with_their_lengths_unstrained_and_here_ang": ["4 Sc–N: 2.25 to 2.63", "2 Sc–N: 2.25 to 2.10"], "structure": {"cell_ang": [[2.101, -1.619, 2.067], [2.101, 1.619, 2.067], [0.0, 0.0, 4.134]], "atoms_ang": ["Sc 0.000 0.000 0.000", "N 2.101 0.000 4.134"]}}, "gaps_there_on_HSE06's_mesh_eV": {"HSE06": 0.16, "r2SCAN": 0.0}, "run_times": ["r²SCAN relaxation of the crystal, in VASP (2 atoms): 120 s on 16 vCPUs (Intel Xeon).", "r²SCAN relaxations along the path, in VASP (2 atoms): 342 s on 16 vCPUs (AMD EPYC).", "r²SCAN single point at the peak, and a trial of moments, in VASP (2 atoms): 62 s on 16 vCPUs (AMD EPYC).", "HSE06 single point at the peak, in VASP (2 atoms): 285 s on 32 vCPUs (Intel Xeon).", "r²SCAN single point at the peak, in VASP (2 atoms): 15 s on 16 vCPUs (AMD EPYC).", "r²SCAN phonons and stiffness of the unstrained crystal, in VASP (32 atoms): 415 s on 32 vCPUs (AMD EPYC).", "r²SCAN phonons and stiffness of the strained crystal, in VASP, 5 runs (32 atoms): 455 to 581 s each on 32 vCPUs (AMD EPYC, Intel Xeon).", "PBEsol relaxation of the crystal, in VASP (2 atoms): 17 s on 16 vCPUs (AMD EPYC).", "PBEsol relaxations along the path, in VASP (2 atoms): 172 s on 16 vCPUs (Intel Xeon).", "RPBE relaxation of the crystal, in VASP (2 atoms): 12 s on 16 vCPUs (Intel Xeon).", "RPBE relaxations along the path, in VASP (2 atoms): 167 s on 16 vCPUs (AMD EPYC)."]}